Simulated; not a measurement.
{"formula": "Sc8PdAu2", "space_group": "C2/m", "property": "Bader charges", "method": {"name": "r²SCAN, with Bader's analysis of the density", "program": "our DFT code", "known_error": "In our tests on over 100 crystals, our DFT code's and VASP's mean charges of an element differed by 0.01 e in the median, and by about 0.3 e at most, in perchlorates, where our DFT code's match a calculation with all the electrons."}, "notes": ["Sites are numbered by element in the order of the structure's list, and are given only where an element's atoms differ by 0.05 e or more.", "A Bader charge is not an oxidation state: in a salt it's usually smaller, and in an alloy it also counts how the atoms share the space.", "Our own script averages the atoms' charges, and gives any maximum of the density on a bond between two like atoms of a non-metal or metalloid to those atoms.", "Electrons between the atoms, as in an electride, count as an atom's unless the density has a maximum there.", "The values leave out spin–orbit coupling."], "caution": "The crystal's structure or ground state is in some doubt; see the notes after the results.", "structure": {"cell": {"a": 16.133, "b": 4.792, "c": 6.447, "beta": 108.37}, "sites": [["Sc", "4i", 0.093, 0, 0.4489], ["Sc", "4i", 0.1639, 0, 0.9621], ["Sc", "4i", 0.3026, 0, 0.7009], ["Sc", "4i", 0.474, 0, 0.2226], ["Pd", "2a", 0, 0, 0], ["Au", "4i", 0.3163, 0, 0.2941]], "relaxed_in": "r²SCAN", "starting_structure": "a guess, made by putting other elements into a known structure and scaling its cell"}, "values": {"mean_charges_e": {"Sc": 1.28, "Pd": -3.51, "Au": -3.35}, "charges_of_unlike_sites_e": {"Sc1": 1.07, "Sc2": 1.44, "Sc3": 1.33, "Sc4": 1.27}, "mean_basin_volumes_Å3": {"Sc": 14.3, "Pd": 41.7, "Au": 40.1}}, "ground_state": {"method": "r²SCAN", "program": "our DFT code", "energy_above_hull_meV_per_atom": 36, "magnetic_order": "antiferromagnetic", "kind_of_order_is_decided_in_this_method": false}, "notes_on_the_results": {"notes": ["The remaining notes are on the crystal's structure and ground state.", "The magnetic order is undecided, since the lowest states are too close to rank with confidence. DFT often gives a metal weak moments that the real one lacks, so this one's may not be real."]}, "run_times": {"this_property": ["Our DFT code, r²SCAN single point with Bader charges (22 atoms, 192 k-points, spin-polarised): 2.6 min on 16 vCPUs (Intel Xeon)."]}}